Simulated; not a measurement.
{"formula": "La6CrSn2S14", "space_group": "P1", "property": "orbital make-up of the electronic states", "method": {"name": "r²SCAN, with Löwdin's projections of the states", "program": "our DFT code", "known_error": "In our tests on 61 crystals, our DFT code and VASP agreed within 0.05 eV on a centre and 1 point on a share nine times in ten, but another choice of orbitals often changes a share by 10 to 60% of itself, and typically moves a centre by 0.1 eV, or by 0.3 for an early metal's d and 0.7 for a metal's p."}, "notes": ["Our DFT code projects the states on free atoms' orbitals, made orthogonal by Löwdin's method, and our own script averages over energy, so counts and shares are approximate.", "A shell's centre is the mean energy of the middle 80% of its filled states, over all its element's atoms, and its marks are the means around their 10% and 90% points. Its count includes its share of the bonds, so a formally empty shell has one too.", "Energies are from the valence-band top, and states are counted down to −12 eV, or −17 for La 5d, Cr 3d, Sn 5s, Sn 5p and S 3p. A shell may have gaps between its marks, so its centre is a mean and needn't be a level. Weight in a distant band can pull a mark far out, and the centre too.", "The shares of the highest filled and the lowest empty state are means over any states that are degenerate with them. Those within 0.3 eV can differ, since a flatter band nearby can outweigh that state.", "The rest of the states lies in shells that aren't named, such as most elements' outer s, or in no orbital, as between the atoms. Most metals' empty p shells aren't projected on, so their neighbours' counts and shares take in part of that weight.", "The d shell of La is wide enough to take in part of the neighbours' states, so its weight in the filled states can be too high.", "The f shell of La is empty in the free atom, so its count is mixed in from other states, and its weight in the filled states depends much on the projection.", "r²SCAN puts the empty f levels of La too low, so their share of the lowest empty states can be too high.", "These states are calculated without spin–orbit coupling, which would split Sn 5p.", "The remaining notes are on the crystal's structure and ground state.", "r²SCAN can choose the wrong magnetic order, or give one to a crystal that really has none."], "caution": "The crystal's structure or ground state is in some doubt; see the notes after the results.", "structure": {"cell": {"a": 6.059, "b": 10.254, "c": 10.36, "alpha": 60.85, "beta": 89.52, "gamma": 89.92}, "sites": [["La", "1a", 0, 0, 0], ["La", "1a", 0.0004, 0.0938, 0.4173], ["La", "1a", 0.0065, 0.577, 0.505], ["La", "1a", 0.5005, 0.4507, 0.2758], ["La", "1a", 0.5044, 0.3522, 0.8629], ["La", "1a", 0.5064, 0.8675, 0.7723], ["Cr", "1a", 0.2811, 0.2243, 0.6367], ["Sn", "1a", 0.4242, 0.8943, 0.3029], ["Sn", "1a", 0.9302, 0.5515, 0.9733], ["S", "1a", 0.032, 0.3856, 0.3759], ["S", "1a", 0.0552, 0.3125, 0.7827], ["S", "1a", 0.057, 0.9901, 0.7305], ["S", "1a", 0.2582, 0.1354, 0.1576], ["S", "1a", 0.2589, 0.739, 0.216], ["S", "1a", 0.2603, 0.8027, 0.544], ["S", "1a", 0.3181, 0.5586, 0.9678], ["S", "1a", 0.5014, 0.4595, 0.5491], ["S", "1a", 0.5067, 0.1374, 0.49], ["S", "1a", 0.5309, 0.0605, 0.9003], ["S", "1a", 0.7629, 0.3101, 0.1208], ["S", "1a", 0.7635, 0.7111, 0.0553], ["S", "1a", 0.7685, 0.6417, 0.7325], ["S", "1a", 0.8124, 0.8876, 0.3109]], "relaxed_in": "r²SCAN", "starting_structure": "a guess, made by putting other elements into a known structure and scaling its cell"}, "values": {"filled_shells": {"La 5d": {"electrons_per_atom": 1.7, "centre_eV": null, "lower_mark_eV": null, "upper_mark_eV": -2.4}, "La 4f": {"electrons_per_atom": 0.2, "centre_eV": -2.73, "lower_mark_eV": -4.1, "upper_mark_eV": -1.7}, "Cr 3d": {"electrons_per_atom": 4.7, "centre_eV": -1.98, "lower_mark_eV": -4.1, "upper_mark_eV": -0.4}, "Sn 5s": {"electrons_per_atom": 1.1, "centre_eV": -9.67, "lower_mark_eV": -14.4, "upper_mark_eV": -6.8}, "Sn 5p": {"electrons_per_atom": 1.9, "centre_eV": null, "lower_mark_eV": null, "upper_mark_eV": -3.5}, "S 3p": {"electrons_per_atom": 4.6, "centre_eV": -3.37, "lower_mark_eV": -5.1, "upper_mark_eV": -2.1}}, "shares_within_0.3_eV_of_the_valence_band_top_percent": {"Cr 3d": 57, "S 3p": 29, "La 5d": 6, "La 4f": 3, "the rest": 4}, "shares_within_0.3_eV_of_the_conduction_band_bottom_percent": {"S 3p": 24, "La 5d": 21, "Cr 3d": 21, "Sn 5s": 14, "La 4f": 11, "Sn 5p": 1, "the rest": 8}, "shares_of_the_highest_filled_state_percent": {"Cr 3d": 58, "S 3p": 29, "La 5d": 5, "La 4f": 3, "the rest": 4}, "shares_of_the_lowest_empty_state_percent": {"Cr 3d": 40, "S 3p": 21, "La 5d": 19, "La 4f": 7, "Sn 5s": 5, "Sn 5p": 1, "the rest": 8}}, "ground_state": {"method": "r²SCAN", "program": "our DFT code", "energy_above_hull_meV_per_atom": 23, "magnetic_order": "antiferromagnetic"}, "notes_on_the_results": {"notes": ["Part of La 5d lies far down, among the s bands, which pull its lower mark down to −12.8 eV, and can pull its centre too, which comes out at −4.62 eV, so neither is given as a value.", "Part of Sn 5p lies far down, among the s bands, which pull its lower mark down to −13.5 eV, and can pull its centre too, which comes out at −7.03 eV, so neither is given as a value.", "The remaining notes are on the crystal's structure and ground state.", "The crystal's relaxation began in space group P3 with 23 atoms in the primitive cell, and didn't keep that symmetry.", "Without a U, the gap in r²SCAN of a compound with moments on an open d shell can be several times too narrow."]}, "run_times": {"this_property": ["Our DFT code, r²SCAN single point with density of states (46 atoms, 36 k-points, 6×6×6 k-mesh for the density of states, spin-polarised): 19 min on 16 vCPUs (AMD EPYC)."]}}